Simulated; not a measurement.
{"reaction": "Ru(C2H5)Cp(CO)2 + cyclo[NHSiH2NHSiH2] → Ru(NHSiH2NHSiH2CH2CH3)Cp(CO)2", "site": "cyclo[NHSiH2NHSiH2] stands for a silazane ring of two Si. The surface is silicon nitride.", "what": "Exchange, which opens the ring. It breaks Ru–C and Si–N, and makes Ru–N and Si–C.", "abbreviations": {"Cp": "cyclopentadienyl, C5H5"}, "about": "In area-selective deposition, unwanted growth often starts at a few sites or flaws of the surface that should stay bare. This is one first reaction at such a site, of a precursor, a fragment of one, an inhibitor, a co-reactant or a by-product. The second reactant is a small molecule that stands for one site of a surface, and its other groups only cap the bonds that would go on into the solid. It's free in the gas, so it lacks the solid's stiffness, crowding and neighbouring sites, and a cap that bends round and binds can set a value or a trend. Each molecule is taken as a monomer, though some dimerise, as many of Al's do. The entropies and rates are those of two free molecules, so they don't give a chance of sticking to a surface. The reaction was listed by rule, so the same pair may react faster in another way, and its molecules may never have been made. A complex may be held by a cap, and needn't be the lowest. Formulas show which atoms were joined at the start, and no multiple bonds.", "method": {"program": "PySCF 2.15.1, in Gaussian basis sets with density fitting. Elements beyond Kr have scalar-relativistic core potentials, and lighter ones no relativity.", "search": "The learned potential OrbMol-v2 searched each molecule's shapes, conformers and spins. It sought the path from random guesses with the bonds half made, and by drawing the free molecules together, and followed each saddle down on both sides. Isomers of one complex are taken to interconvert freely.", "structures": "The lowest few forms of each molecule and the lowest path's saddles were relaxed in ωB97X-D3(BJ), in def2-TZVP with def2-SVP on C and H. So were that path's intermediates, and the reactants' complex and the deepest one where the potential binds them by over 34 kJ/mol, in one whole spin. That functional also gave the harmonic vibrations (by finite differences), the dipoles, the Mayer bond orders and the Hirshfeld charges, whose free atoms are spherical, spin-restricted Hartree–Fock ones.", "energies": "Single points on those structures in def2-TZVPD, with no counterpoise correction. ωB97M-V is the main method, and each molecule has the spin that is lowest in it. Open shells are unrestricted, and so is a singlet saddle, pair's complex or molecule with a partly filled d shell, where ωB97X-D3(BJ) finds that lower. Those states were tested for stability only in that functional, from which the others start. The d⁰ molecules of Cr, Ru and Os were tested too, unless a doubt says otherwise, but are taken as open shells only where all four functionals prefer that by 8 kJ/mol or more, since exact exchange favours it. Other singlet molecules are restricted and untested. r²SCAN has no exact exchange, and usually puts barriers too low. Spin–orbit coupling is left out, but for the levels of free O, OH and halogen atoms, which are from separate first-order PBE0 runs in our DFT code.", "thermal_terms": "Ideal gases at 1 bar, of rigid rotors with unscaled harmonic vibrations, each in one conformer. The entropy of modes under about 100 cm⁻¹ is damped by Grimme's formula. All the methods share these terms.", "rates": "Transition-state theory from the free reactants over each saddle, with Eckart's tunnelling. That is in series with their meeting, as hard spheres 5 Å across, and with the products' parting, by detailed balance with such a meeting (or for a single product, with its falling apart at kT/h). They're forward rates, in the limit of high pressure, with any complex in a steady state. An error of 10 kJ/mol changes one eightfold at 300 °C. The shared entropies' error can be tenfold too, and isn't in the spread."}, "known_errors": ["Against measurements on small molecules, ωB97M-V missed three of our five marks. Its reaction enthalpies are off by 7 kJ/mol on average (8%) in 27 cases with no transition metal, which passed, and by 20 (24%) in 14 with one, which missed. Its 16 rates of abstraction are off threefold on average, which passed. Its 12 other rates are off twentyfold, and their changes between like cases by 106%, which missed. The worst are its only two of transition metals: Ti(NMe2)4 with NH3 is ten million times too slow, for no known reason, and Fe(CO)4 with H2, which changes spin, 20,000 times too fast. Its 20 activation energies are off by 7 kJ/mol (42%), which missed. In that order CCSD(T), which lacks that Ti case, is off by 6%, 16%, elevenfold, eightfold and 21%. Four more cases have no calculated rate. Nearly all the rates are of silanes and germanes, and none is of Mo, W, Ru, Rh or Ir, nor of an exchange between centres, a silylation, an addition to an oxo or a transfer of O.", "In 47 random cases with a rate, most of them small, a separate search from other random starts gave one over ten times higher in 1 (2%), by 300,000 times, and over ten times lower in 2.", "DFT refines only the potential's lowest saddle for a stage, unless that fails. ", "No site's model was checked against a measurement on a surface. So a small difference between two sites may be chance."], "molecules": {"Ru(C2H5)Cp(CO)2": {"spin": "singlet", "reacting_bonds": ["Ru–C 2.13 Å, order 0.91"], "charges_e": ["Ru +0.33"], "dipole_D": 2.94, "symmetry_number": 1}, "cyclo[NHSiH2NHSiH2]": {"spin": "singlet", "reacting_bonds": ["Si–N 1.73 Å, order 1.05"], "charges_e": ["Si +0.42"], "dipole_D": 0.0, "symmetry_number": 4}, "Ru(NHSiH2NHSiH2CH2CH3)Cp(CO)2": {"spin": "singlet", "reacting_bonds": ["Ru–N 2.07 Å, order 0.73", "Si–C 1.87 Å, order 1.08"], "charges_e": ["Ru +0.39", "Si +0.35"], "dipole_D": 4.52, "symmetry_number": 1}}, "the_parted_bond_in_the_product": "Ru–C 4.65 Å, order 0.00", "reaction_enthalpy_at_298_K_kJ_mol": {"ωB97M-V": -27.6, "PW6B95-D3(BJ)": -19.7, "PBE0-D3(BJ)": -26.7, "r²SCAN-D4": -24.5, "range": "7.9 kJ/mol, 32% of their mean size", "signs": "agree"}, "of_which_zero_point_kJ_mol": 2.8, "reaction_entropy_at_298_K_J_mol_K": -160.4, "ωB97M-V_reaction_free_energy_at_1_bar_kJ_mol": {"100 °C": 33.5, "200 °C": 51.2, "300 °C": 68.9, "400 °C": 86.6}, "paths": [{"whole_spin": "singlet", "tries": 296, "path": "The lowest found. A lower one may exist.", "stages": [{"saddle_between": "the reactants' complex and the product, by descents on the potential, whose saddle is like this one", "imaginary_mode_cm-1": "185i", "enthalpy_over_the_free_reactants_at_298_K_kJ_mol": {"ωB97M-V": 211.5, "PW6B95-D3(BJ)": 199.7, "PBE0-D3(BJ)": 193.0, "r²SCAN-D4": 188.0, "range": "23.5 kJ/mol, 12% of their mean size", "signs": "agree"}, "of_which_zero_point_kJ_mol": 1.8, "entropy_at_298_K_J_mol_K": -192.1, "parting": ["Ru–C 2.41 Å, order 0.33", "Si–N 2.00 Å, order 0.54"], "forming": ["Ru–N 2.10 Å, order 0.44", "Si–C 2.04 Å, order 0.73"], "other_bonds_between_the_two": ["Ru–Si 2.94 Å, order 0.14"], "charge_on_the_first_reactants_atoms_e": 0.27, "structure_Å": "Ru 0.00 0.00 0.00; C 2.34 0.06 -0.58; H 3.27 -0.46 -0.26; H 1.79 -0.85 -0.92; C 2.65 0.95 -1.79; H 1.74 1.40 -2.21; H 3.31 1.77 -1.49; H 3.15 0.39 -2.59; C -1.50 -1.88 2.47; H -1.37 -2.15 3.52; C -2.10 -0.76 1.98; H -2.56 0.04 2.57; C -1.96 -0.73 0.51; H -2.76 -0.30 -0.10; C -1.35 -2.02 0.17; H -1.26 -2.45 -0.83; C -0.98 -2.65 1.35; H -0.44 -3.59 1.42; C -0.55 -0.03 -1.81; O -0.89 -0.05 -2.90; C -0.37 1.79 0.00; O -0.70 2.89 -0.03; N 0.85 -0.04 1.91; H 0.93 -0.98 2.29; Si 0.50 1.27 3.00; H 0.78 0.91 4.41; H -0.88 1.82 2.95; N 1.67 2.19 2.17; H 1.98 3.14 2.22; Si 2.49 0.91 1.27; H 3.39 -0.01 2.04; H 3.53 1.82 0.64"}]}], "rates": {"°C": [100, 200, 300, 400], "log10_rate_constant_cm3_per_molecule_and_s": {"ωB97M-V": [-46.1, -39.7, -35.6, -32.6], "PW6B95-D3(BJ)": [-44.5, -38.4, -34.5, -31.7], "PBE0-D3(BJ)": [-43.5, -37.7, -33.9, -31.2], "r²SCAN-D4": [-42.8, -37.2, -33.4, -30.8], "range": [3.3, 2.5, 2.2, 1.8]}, "ωB97M-V_log10_chance_per_collision": [-36.6, -30.2, -26.1, -23.2], "ωB97M-V_limited_at_300_°C_by": "a saddle", "ωB97M-V_tunnelling_factor_at_the_highest_saddle": [1.0, 1.0, 1.0, 1.0]}, "doubts": ["Some of these results are doubtful; see the notes after them."], "notes_on_the_results": {"doubts": ["cyclo[NHSiH2NHSiH2] has an imaginary mode, of 164i cm⁻¹, which is counted as real. A lower structure may lie near."]}, "run_times": ["search over shapes, conformers and spins, with the learned potential OrbMol-v2, 2 runs (10 to 22 atoms): 28 to 219 s each on 4 vCPUs (AMD EPYC).", "ωB97X-D3(BJ) relaxations and vibrations, and single points in four functionals, in PySCF, 2 runs (10 to 22 atoms): 187 to 4,046 s each on 8 vCPUs (AMD EPYC).", "search over shapes, conformers and spins, with the learned potential OrbMol-v2 (32 atoms): 454 s on 16 vCPUs (AMD EPYC).", "ωB97X-D3(BJ) relaxations and vibrations, and single points in four functionals, in PySCF (32 atoms): 6,021 s on 32 vCPUs (AMD EPYC).", "search for a reaction's path, with the learned potential OrbMol-v2, 3 runs (32 atoms): 1,563 to 2,190 s each on 16 vCPUs (Intel Xeon).", "ωB97X-D3(BJ) saddle search and vibrations, and single points in four functionals, in PySCF (32 atoms): 3,760 s on 32 vCPUs (AMD EPYC)."]}